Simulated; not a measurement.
{"formula": "LiTe2F9", "space_group": "P-1", "property": "orbital make-up of the electronic states", "method": {"name": "r²SCAN, with Löwdin's projections of the states", "program": "our DFT code", "known_error": "In our tests on 61 crystals, our DFT code and VASP agreed within 0.05 eV on a centre and 1 point on a share nine times in ten, but another choice of orbitals often changes a share by 10 to 60% of itself, and typically moves a centre by 0.1 eV, or by 0.3 for an early metal's d and 0.7 for a metal's p."}, "notes": ["Our DFT code projects the states on free atoms' orbitals, made orthogonal by Löwdin's method, and our own script averages over energy, so counts and shares are approximate.", "A shell's centre is the mean energy of the middle 80% of its filled states, over all its element's atoms, and its marks are the means around their 10% and 90% points. Its count includes its share of the bonds, so a formally empty shell has one too.", "What a shell has below the lowest energy that is counted, as in the 2s bands of N, O and F, is left out, so its count can be short.", "Energies are from the valence-band top, and states are counted down to −12 eV, or −17 for Te 5s. A shell may have gaps between its marks, so its centre is a mean and needn't be a level. Weight in a distant band can pull a mark far out, and the centre too.", "The shares of the highest filled and the lowest empty state are means over any states that are degenerate with them. Those within 0.3 eV can differ, since a flatter band nearby can outweigh that state.", "The rest of the states lies in shells that aren't named, such as most elements' outer s, or in no orbital, as between the atoms. Most metals' empty p shells aren't projected on, so their neighbours' counts and shares take in part of that weight.", "These states are calculated without spin–orbit coupling, which would split Te 5p.", "The remaining notes are on the crystal's structure and ground state.", "The gap of a halide in r²SCAN is typically 25 to 35% too narrow, by our tests."], "values": {"filled_shells": {"Te 5s": {"electrons_per_atom": 1.6, "centre_eV": -7.59, "lower_mark_eV": -10.5, "upper_mark_eV": -0.4}, "Te 5p": {"electrons_per_atom": 1.5, "centre_eV": -4.69, "lower_mark_eV": -6.1, "upper_mark_eV": -0.7}, "F 2p": {"electrons_per_atom": 5.6, "centre_eV": -3.13, "lower_mark_eV": -5.6, "upper_mark_eV": -1.6}}, "shares_within_0.3_eV_of_the_valence_band_top_percent": {"F 2p": 60, "Te 5s": 23, "Te 5p": 14, "the rest": 2}, "shares_within_0.3_eV_of_the_conduction_band_bottom_percent": {"Te 5p": 70, "F 2p": 18, "the rest": 11}, "shares_of_the_highest_filled_state_percent": {"F 2p": 60, "Te 5s": 24, "Te 5p": 14, "the rest": 2}, "shares_of_the_lowest_empty_state_percent": {"Te 5p": 69, "F 2p": 18, "Te 5s": 1, "the rest": 11}}, "structure": {"cell": {"a": 4.561, "b": 9.295, "c": 9.098, "alpha": 115.96, "beta": 100.96, "gamma": 97.43}, "sites": [["Li", "2i", 0.0228, 0.4089, 0.1028], ["Te", "2i", 0.3053, 0.2198, 0.7221], ["Te", "2i", 0.4209, 0.7416, 0.6905], ["F", "2i", 0.1298, 0.8825, 0.3913], ["F", "2i", 0.181, 0.2558, 0.9198], ["F", "2i", 0.1689, 0.4095, 0.7395], ["F", "2i", 0.2257, 0.11, 0.1488], ["F", "2i", 0.3078, 0.6005, 0.1067], ["F", "2i", 0.3203, 0.4153, 0.2995], ["F", "2i", 0.2956, 0.7486, 0.8866], ["F", "2i", 0.3341, 0.2315, 0.4706], ["F", "2i", 0.3015, 0.951, 0.7345]], "relaxed_in": "r²SCAN", "starting_structure": "a guess, made by putting other elements into another crystal's structure, and relaxing or resizing it with learned potentials"}, "ground_state": {"method": "r²SCAN", "program": "our DFT code", "energy_above_hull_meV_per_atom": 10, "magnetic_order": "none"}, "run_times": {"this_property": ["Our DFT code, r²SCAN single point with density of states (24 atoms, 72 k-points, 637-point k-mesh for the density of states): 2.2 min on 16 vCPUs (Intel Xeon)."]}}